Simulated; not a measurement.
{"formula": "SrPt2O4", "space_group": "P-1", "property": "orbital make-up of the electronic states", "method": {"name": "r²SCAN, with Löwdin's projections of the states", "program": "our DFT code", "known_error": "In our tests on 61 crystals, our DFT code and VASP agreed within 0.05 eV on a centre and 1 point on a share nine times in ten, but another choice of orbitals often changes a share by 10 to 60% of itself, and typically moves a centre by 0.1 eV, or by 0.3 for an early metal's d and 0.7 for a metal's p."}, "notes": ["Our DFT code projects the states on free atoms' orbitals, made orthogonal by Löwdin's method, and our own script averages over energy, so counts and shares are approximate.", "A shell's centre is the mean energy of the middle 80% of its filled states, over all its element's atoms, and its marks are the means around their 10% and 90% points. Its count includes its share of the bonds, so a formally empty shell has one too.", "What a shell has below the lowest energy that is counted, as in the 2s bands of N, O and F, is left out, so its count can be short.", "Energies are from the Fermi level, and states are counted down to −12 eV. A shell may have gaps between its marks, so its centre is a mean and needn't be a level. Weight in a distant band can pull a mark far out, and the centre too.", "Densities of states are of both spins, and are converged to about 5%, except beside narrow peaks and in dips. Those at the Fermi level are averaged over about 0.1 eV, so beside a steep edge they take in its tail.", "The rest of the states lies in shells that aren't named, such as most elements' outer s, or in no orbital, as between the atoms. Most metals' empty p shells aren't projected on, so their neighbours' counts and shares take in part of that weight.", "The empty d shell of Sr is projected on for the shares, and not for the counts.", "The d shell of Sr is wide enough to take in part of the neighbours' states, so its weight at the Fermi level can be too high.", "These states are calculated without spin–orbit coupling, which would split Pt 5d.", "The remaining notes are on the crystal's structure and ground state.", "Without a U, r²SCAN can turn an insulating oxide or halide with moments into a metal.", "r²SCAN can give a metal moments that are too large, or that the real one lacks, and can choose the wrong order."], "caution": "The crystal's structure or ground state is in some doubt; see the notes after the results.", "structure": {"cell": {"a": 5.606, "b": 6.19, "c": 6.697, "alpha": 116.61, "beta": 95.93, "gamma": 109.68}, "sites": [["Sr", "2i", 0.3682, 0.7453, 0.6406], ["Pt", "1a", 0, 0, 0], ["Pt", "1b", 0, 0, 0.5], ["Pt", "1c", 0, 0.5, 0], ["Pt", "1e", 0.5, 0.5, 0], ["O", "2i", 0.037, 0.3727, 0.229], ["O", "2i", 0.138, 0.8983, 0.2226], ["O", "2i", 0.3525, 0.3144, 0.6553], ["O", "2i", 0.367, 0.1511, 0.9802]], "relaxed_in": "r²SCAN", "starting_structure": "a guess, made by putting other elements into another crystal's structure, and relaxing or resizing it with learned potentials"}, "values": {"filled_shells": {"Pt 5d": {"electrons_per_atom": 8.0, "centre_eV": -3.39, "lower_mark_eV": -6.9, "upper_mark_eV": -0.8}, "O 2p": {"electrons_per_atom": 5.0, "centre_eV": -4.06, "lower_mark_eV": -7.0, "upper_mark_eV": -1.0}}, "states_at_the_fermi_level_per_eV_per_atom": 0.2, "mean_states_per_eV_per_atom_in_ranges_from_the_fermi_level": {"−1.5 to 0 eV": 0.7, "−0.3 to 0 eV": 0.42, "0 to 0.3 eV": 0.25, "0 to 1.5 eV": 0.096}, "shares_at_the_fermi_level_percent": {"Pt 5d": 49, "O 2p": 44, "Sr 4d": 2, "the rest": 5}, "states_at_the_fermi_level_per_eV_per_atom_of_its_element": {"Sr 4d": 0.023, "Pt 5d": 0.34, "O 2p": 0.15}}, "ground_state": {"method": "r²SCAN", "program": "our DFT code", "energy_above_hull_meV_per_atom": 0, "magnetic_order": "antiferromagnetic", "kind_of_order_is_decided_in_this_method": false}, "notes_on_the_results": {"notes": ["Within 1.5 eV of the Fermi level the density of states, per eV and atom and averaged over about 0.1 eV, is highest (1.07) at the lower end of that range. Within 1.5 eV of the Fermi level it is lowest (0.000) at the upper end of that range.", "The remaining notes are on the crystal's structure and ground state.", "The magnetic order is undecided, since the lowest states are too close to rank with confidence.", "Spin–orbit coupling takes the ground state's density of states at the Fermi level from 0.20 to 0.26 per eV per atom.", "The moments vanish in a run with spin–orbit coupling, so the magnetic order that is given may exist only without it."]}, "run_times": {"this_property": ["Our DFT code, r²SCAN single point with density of states, 4 runs (28 atoms, 840-point k-mesh for the density of states, spin-polarised): from 7.2 min (168 k-points) to 15 min (480 k-points) on 16 vCPUs (AMD EPYC), summing to 44 min.", "Of these, the runs added for the analysis of the shells (methods run: r²SCAN) used 6.0 vCPU-hours.", "Of these, the runs added for the analysis of the Fermi level (methods run: r²SCAN) used 5.8 vCPU-hours.", "A calculation may also rest on runs that weren't added for it."]}}